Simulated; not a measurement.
{"title": "Ordered monolayers of R–PO(OH)₂ (R = octadecyl) on bare Ru(10-10)", "method": "Plane-wave PAW DFT in VASP 6.6.1, at 0 K with no vibrations. rev-vdW-DF2 relaxed the structures, and r²SCAN+rVV10, optB88-vdW and BEEF-vdW are single points on those. The three vdW-DFs use VASP's recommended PAW datasets at 500 eV, and r²SCAN+rVV10 harder ones at 600 eV. The single points have real-space projectors, a dipole correction and on a metal a finer mesh of k-points than the relaxations. Smearing is Gaussian, of 0.15 eV on a metal and otherwise 0.03, and energies are extrapolated to none. At each density, rigid molecules with extended chains were packed from random starts, the learned potential PET-MAD-S with D3 relaxed and varied the best of those, and DFT relaxed the lowest few. The free molecule is the lowest of up to four conformers, with its chain extended. A second search on the potential began from the lowest arrangements of the heads and their protons that it had found with ethyl tails.", "known_errors": "This kind of calculation missed our marks against measured monolayers, each of which was compared at its measured density, or else at the one with the lowest energy per molecule. For 33 layers the change of work function was off by 0.5 to 0.6 eV (69 to 87%, by the functional), mostly too negative, which is about as poor as guessing one value. Only 8 of those were measured from a clean face, and there rev-vdW-DF2 was off by 0.4 eV (56%). The tilts of 22 were off by 23° (109%), mostly too large. The thicknesses of 13 were off by 18%, and the densities of 18 by 19%, both mostly too small. The energies are unchecked. A second, harder search of 55 random layers found a packing over 0.1 eV lower for 3 of them, by up to 0.3 eV (16%). It moved their changes of work function, which depend strongly on the packing, by about 0.14 eV (12%) on average, and by up to 1.6 eV. Finer k-points moved 16 layers' energies by at most 0.02 eV (0.3% on average). The layer is a perfect crystal with at most three molecules in its cell, on a flat face. So small a cell can space the heads unevenly, which overstates a layer's crowding. A real layer has disordered chains, domains and pinholes, and may rebuild the face, as thiolates do on Cu, Ag and Au by binding adatoms. The search started from the stated form of the head, with acidic protons free to move, so another form may be lower. No barrier to forming the layer, or to its falling apart, was calculated. The energies leave out the entropy that a gas loses on binding, and any solvent, so they don't by themselves say which density forms. ", "face": {"name": "bare Ru(10-10)", "made": "The slab was cut from the bulk crystal, with 8 atomic layers. The lowest 4 are held at the bulk's places. It keeps the lattice constants of r²SCAN+rVV10, and was relaxed again in each layer's own cell.", "caveat": "In r²SCAN+rVV10 this slab is slightly lower with weak magnetic moments, which are probably an artefact of the functional. The values here are with no spin."}, "molecule": {"formula": "C₁₈H₃₉O₃P", "smiles": "OP(=O)(O)CCCCCCCCCCCCCCCCCC", "R": "octadecyl"}, "equation": "R–PO(OH)₂ → RPO₃H* + ½ H₂", "notation": "* marks what is on the face, and a negative energy is downhill from the clean face and the gas. A tilt is from the face's normal, and the thickness runs from the clean face's highest atom to each molecule's highest, both other than H, and is averaged over the cell's molecules. The change of work function is that of the vacuum level over the face, against that under the slab.", "layers": [{"molecules_per_nm²": 4.36, "area_per_molecule_Å²": 22.9, "molecules_in_the_cell": 1, "k_points": "9×9", "energy_of_the_equation_per_molecule_eV": {"rev-vdW-DF2": -3.87, "r²SCAN+rVV10": -4.08, "optB88-vdW": -4.62, "BEEF-vdW": -3.17}, "energy_per_area_in_rev-vdW-DF2_eV_per_nm²": -16.9, "change_of_work_function_eV": {"rev-vdW-DF2": -1.55, "r²SCAN+rVV10": -1.48, "optB88-vdW": -1.51, "BEEF-vdW": -1.35}, "work_function_of_the_clean_slab_eV": {"rev-vdW-DF2": 5.1, "r²SCAN+rVV10": 4.83, "optB88-vdW": 5.04, "BEEF-vdW": 4.96}, "tilt_of_each_tail_degrees": [40], "thickness_Å": 20.9, "gauche_bonds_within_the_cell's_tails": 0, "each_molecule's_bonds_to_the_face_Å": ["O–Ru 2.07, O–Ru 2.10"], "packings_relaxed_with_the_potential": 240, "DFT's_other_packings_above_it_eV_per_molecule": [0.02, 0.14]}, {"molecules_per_nm²": 3.49, "area_per_molecule_Å²": 28.7, "molecules_in_the_cell": 2, "k_points": "5×7", "energy_of_the_equation_per_molecule_eV": {"rev-vdW-DF2": -3.78, "r²SCAN+rVV10": -4.0, "BEEF-vdW": -3.04}, "energy_per_area_in_rev-vdW-DF2_eV_per_nm²": -13.2, "change_of_work_function_eV": {"rev-vdW-DF2": -1.28, "r²SCAN+rVV10": -1.21, "BEEF-vdW": -1.11}, "work_function_of_the_clean_slab_eV": {"rev-vdW-DF2": 5.04, "r²SCAN+rVV10": 4.83, "BEEF-vdW": 4.95}, "tilt_of_each_tail_degrees": [53, 53], "thickness_Å": 17.0, "gauche_bonds_within_the_cell's_tails": 0, "each_molecule's_bonds_to_the_face_Å": ["O–Ru 2.06, O–Ru 2.15", "O–Ru 2.08, O–Ru 2.11"], "packings_relaxed_with_the_potential": 236, "DFT's_other_packings_above_it_eV_per_molecule": [0.28, 0.32], "notes_on_the_results": {"doubts": ["optB88-vdW gave no energy, since one of its runs didn't converge or stopped."]}}], "between_the_densities": {"molecules_per_nm²_with_the_lowest_energy_per_molecule": {"rev-vdW-DF2": 4.36, "r²SCAN+rVV10": 4.36, "BEEF-vdW": 4.36}, "one_density_is_within_0.05_eV_of_the_lowest_in_every_method": true, "energy_of_each_added_molecule_eV": {"from 3.49 to 4.36 per nm²": {"rev-vdW-DF2": -4.2, "r²SCAN+rVV10": -4.4, "BEEF-vdW": -3.7}}, "note": "An added molecule's energy is a small difference between two layers, which magnifies their errors several times."}, "structure_of_one_layer": {"molecules_per_nm²": 4.36, "cell_Å": [[-2.697, 4.252, 0.0], [-2.697, -4.252, 0.0], [0.0, 0.0, 54.0]], "atoms_Å": ["Ru -2.70 -3.19 1.00 held", "Ru -1.35 -1.06 1.78 held", "Ru -4.05 1.06 3.34 held", "Ru -2.70 3.19 4.11 held", "Ru -2.70 1.06 5.72", "Ru -4.05 -1.06 6.51", "Ru -1.36 1.06 8.01", "Ru -2.70 -1.07 8.79", "Ru -2.70 1.06 1.00 held", "Ru -4.05 -1.06 1.78 held", "Ru -1.35 1.06 3.34 held", "Ru -2.70 -1.06 4.11 held", "Ru -2.70 -3.19 5.72", "Ru -1.35 -1.06 6.50", "Ru -4.04 1.07 8.01", "Ru -2.70 3.20 8.78", "O -2.62 3.38 10.87", "P -1.38 2.81 11.60", "O -0.06 3.03 10.85", "O -1.57 1.27 11.94", "C -1.32 3.59 13.22", "C -2.61 3.47 14.04", "C -2.54 4.26 15.34", "C -3.90 4.42 16.02", "C -3.83 5.20 17.33", "C -5.21 5.46 17.95", "C -5.14 6.22 19.28", "C -6.52 6.49 19.89", "C -6.46 7.25 21.21", "C -7.84 7.52 21.81", "C -7.78 8.28 23.14", "C -9.15 8.55 23.75", "C -9.09 9.31 25.07", "C -10.46 9.57 25.69", "C -10.39 10.31 27.02", "C -11.76 10.58 27.65", "C -11.68 11.29 29.00", "C -13.06 11.54 29.63", "H -1.11 0.59 11.37", "H -0.45 3.16 13.75", "H -1.08 4.65 13.02", "H -3.45 3.84 13.44", "H -2.82 2.40 14.25", "H -1.82 3.79 16.04", "H -2.13 5.27 15.13", "H -4.58 4.94 15.32", "H -4.35 3.42 16.20", "H -3.20 4.66 18.06", "H -3.33 6.17 17.16", "H -5.83 6.02 17.23", "H -5.73 4.49 18.12", "H -4.62 7.19 19.12", "H -4.52 5.66 20.00", "H -7.04 5.53 20.04", "H -7.14 7.05 19.16", "H -5.93 8.22 21.05", "H -5.84 6.69 21.93", "H -8.46 8.09 21.09", "H -8.36 6.56 21.97", "H -7.16 7.72 23.86", "H -7.25 9.25 22.98", "H -9.68 7.59 23.90", "H -9.77 9.12 23.03", "H -8.56 10.27 24.92", "H -8.47 8.74 25.79", "H -11.08 10.15 24.98", "H -10.99 8.61 25.83", "H -9.77 9.73 27.73", "H -9.86 11.28 26.88", "H -12.30 9.61 27.78", "H -12.38 11.17 26.95", "H -11.06 10.69 29.69", "H -11.15 12.25 28.87", "H -13.69 12.14 28.96", "H -13.58 10.59 29.81", "H -12.98 12.07 30.59"]}, "run_times": ["rev-vdW-DF2 relaxation of a molecule in VASP, with the learned potential PET-MAD-S choosing the steps, 3 runs (61 atoms): 573 to 789 s each on 32 vCPUs (AMD EPYC).", "single points of a molecule in VASP, in rev-vdW-DF2, optB88-vdW, BEEF-vdW (61 atoms): 480 s on 32 vCPUs (AMD EPYC).", "single points of a molecule in VASP, in r²SCAN+rVV10 (61 atoms): 666 s on 32 vCPUs (Intel Xeon).", "rev-vdW-DF2 relaxation of a molecule in VASP, with the learned potential PET-MAD-S choosing the steps (2 atoms): 160 s on 8 vCPUs (AMD EPYC).", "single points of a molecule in VASP, in rev-vdW-DF2, optB88-vdW, BEEF-vdW (2 atoms): 206 s on 8 vCPUs (AMD EPYC).", "single points of a molecule in VASP, in r²SCAN+rVV10 (2 atoms): 183 s on 8 vCPUs (AMD EPYC).", "search over packings with the learned potential PET-MAD-S and D3, 6 runs (28 to 76 atoms): 136 to 721 s each on 16 vCPUs (AMD EPYC, Intel Xeon).", "rev-vdW-DF2 relaxation in VASP, with the learned potential PET-MAD-S choosing the steps, 8 runs (76 to 160 atoms): 2,917 to 32,658 s each on 32 vCPUs (AMD EPYC, Intel Xeon).", "rev-vdW-DF2 relaxation in VASP, with the learned potential PET-MAD-S choosing the steps, 5 runs (16 to 40 atoms): 1,043 to 6,596 s each on 16 vCPUs (AMD EPYC, Intel Xeon).", "single points in VASP, in rev-vdW-DF2, optB88-vdW, BEEF-vdW, 3 runs (40 to 160 atoms): 2,542 to 12,474 s each on 32 vCPUs (AMD EPYC, Intel Xeon).", "single points in VASP, in r²SCAN+rVV10, 3 runs (16 to 76 atoms): 4,875 to 12,990 s each on 32 vCPUs (AMD EPYC, Intel Xeon).", "single points in VASP, in rev-vdW-DF2, with spin, 2 runs (76 to 160 atoms): 1,481 to 6,839 s each on 32 vCPUs (AMD EPYC).", "single points in VASP, in rev-vdW-DF2, optB88-vdW, BEEF-vdW (16 atoms): 4,962 s on 16 vCPUs (AMD EPYC).", "search over packings with the learned potential PET-MAD-S and D3, 6 runs (64 to 160 atoms): 329 to 1,200 s each on 32 vCPUs (AMD EPYC, Intel Xeon).", "single points in VASP, with no result as it ran out of memory: 5,349 s on 32 vCPUs (AMD EPYC).", "single points in VASP, in r²SCAN+rVV10 (160 atoms): 17,744 s on 60 vCPUs (Intel Xeon).", "single points in VASP, with no result as it ran out of memory: 2,502 s on 16 vCPUs (Intel Xeon)."]}